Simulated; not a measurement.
{"formula": "Hf2Rh5AlB2", "space_group": "P4/mbm", "property": "Bader charges", "method": {"name": "r²SCAN, with Bader's analysis of the density", "program": "our DFT code", "known_error": "In our tests on over 100 crystals, our DFT code's and VASP's mean charges of an element differed by 0.01 e in the median, and by about 0.3 e at most, in perchlorates, where our DFT code's match a calculation with all the electrons."}, "notes": ["Sites are numbered by element in the order of the structure's list, and are given only where an element's atoms differ by 0.05 e or more.", "A Bader charge is not an oxidation state: in a salt it's usually smaller, and in an alloy it also counts how the atoms share the space.", "Our own script averages the atoms' charges, and gives any maximum of the density on a bond between two like atoms of a non-metal or metalloid to those atoms.", "Electrons between the atoms, as in an electride, count as an atom's unless the density has a maximum there.", "The values leave out spin–orbit coupling."], "values": {"mean_charges_e": {"Hf": 1.83, "Rh": -1.01, "Al": 1.82, "B": -0.22}, "charges_of_unlike_sites_e": {"Rh1": -0.66, "Rh2": -1.1}, "mean_basin_volumes_Å3": {"Hf": 12.2, "Rh": 17.4, "Al": 6.4, "B": 7.7}}, "structure": {"cell": {"a": 9.128, "c": 3.19}, "sites": [["Hf", "4g", 0.176, 0.676, 0], ["Rh", "2c", 0, 0.5, 0.5], ["Rh", "8j", 0.0706, 0.2167, 0.5], ["Al", "2a", 0, 0, 0], ["B", "4g", 0.377, 0.877, 0]], "relaxed_in": "r²SCAN", "starting_structure": "a guess, made by putting other elements into a known structure and scaling its cell"}, "ground_state": {"method": "r²SCAN", "program": "our DFT code", "energy_above_hull_meV_per_atom": 51, "magnetic_order": "none"}, "run_times": {"this_property": ["Our DFT code, r²SCAN single point with Bader charges (20 atoms, 324 k-points): 36 s on 16 vCPUs (Intel Xeon)."]}}